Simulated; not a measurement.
{"material": "amorphous Si₆₁Ta₁₈Al₁₆Ti₅ oxide", "family": "silicate, aluminate and oxynitride glasses", "design": {"Al": 16, "Mg": 0, "Sr": 0, "La": 0, "Y": 0, "Sc": 0, "Ta": 18, "Ti": 5, "nitrogen": 0}, "nominal_atomic_percent": {"Si": 20.27, "Ta": 5.98, "Al": 5.32, "Ti": 1.66, "O": 66.78}, "method": "One small cell of this glass, which a learned potential quenched from the melt. r²SCAN in the DFT code relaxed the atoms without spin, in a cell whose volume the potential had set, and HSE06 was run on the result. A gap lies between a cell's highest filled and lowest empty levels at Γ, so tail and defect states count. The formation energy is from the elements' crystals and O₂ and N₂ molecules, with no correction. The quench is many orders of magnitude faster than any real melt's, and the glass has no hydrogen or pores, so a deposited film may be denser or lighter. This composition may crystallise or unmix when it is really melted.", "check_against_measurements": "None of these values has been checked against measurements.", "atoms_in_the_cell": {"Al": 4, "O": 52, "Si": 16, "Ta": 4, "Ti": 2}, "shows_crystalline_order": false, "formation_energy_ev_per_atom": -2.959, "r2scan_gap_ev": 2.621, "hse06_gap_ev": 3.916, "relaxation": {"converged": true, "steps": 7, "energy_change_ev": -0.169, "largest_force_left_ev_per_angstrom": 0.049}, "structure_from_the_learned_potential": {"cubic_cell_side_angstrom": 10.664, "positions_angstrom": {"Al": [[8.524, 8.271, 5.457], [0.317, 10.442, 2.331], [0.186, 8.478, 10.66], [5.294, 2.172, 9.839]], "O": [[9.77, 9.261, 6.192], [8.757, 7.8, 3.794], [5.134, 0.095, 5.936], [9.744, 2.002, 7.367], [1.34, 9.568, 0.952], [8.431, 1.881, 4.003], [6.725, 1.156, 2.333], [8.555, 2.859, 1.52], [9.328, 0.334, 1.955], [0.86, 4.543, 0.716], [4.962, 1.285, 0.75], [2.46, 2.502, 4.821], [1.716, 8.65, 6.085], [10.598, 2.314, 9.941], [0.322, 9.02, 3.313], [6.595, 9.078, 8.34], [7.462, 1.435, 6.423], [4.359, 2.334, 3.112], [5.807, 5.761, 6.387], [4.321, 8.447, 5.313], [7.996, 4.243, 5.96], [3.834, 4.299, 7.429], [7.497, 5.275, 8.323], [0.989, 0.409, 5.472], [5.381, 1.042, 8.536], [3.4, 8.016, 7.87], [0.233, 6.28, 3.141], [2.422, 7.204, 1.744], [5.838, 9.637, 3.453], [1.18, 7.608, 9.521], [8.523, 7.325, 9.597], [3.843, 9.62, 1.895], [3.158, 6.306, 5.922], [1.663, 3.955, 8.911], [6.098, 3.677, 1.672], [7.012, 9.212, 5.72], [1.046, 1.196, 3.003], [9.889, 4.889, 9.343], [9.899, 7.765, 1.269], [6.765, 9.368, 0.528], [10.597, 2.77, 4.984], [8.171, 0.265, 8.719], [4.083, 3.387, 9.844], [6.93, 2.764, 10.069], [7.848, 5.14, 0.272], [2.612, 4.423, 2.944], [9.789, 9.716, 9.963], [0.654, 10.465, 7.905], [4.41, 4.248, 4.86], [3.467, 8.427, 10.38], [3.295, 5.93, 9.462], [8.263, 6.839, 6.375]], "Si": [[5.541, 9.465, 5.022], [7.384, 5.578, 6.733], [1.088, 1.705, 4.532], [0.598, 9.803, 6.363], [3.237, 4.383, 8.934], [8.384, 1.521, 2.446], [0.406, 3.923, 9.93], [3.427, 3.399, 3.925], [8.479, 5.675, 9.53], [2.782, 7.462, 9.265], [7.405, 3.641, 0.654], [10.092, 7.726, 2.904], [3.133, 7.896, 6.273], [2.768, 8.693, 1.158], [4.314, 5.174, 6.168], [5.478, 2.238, 2.0]], "Ta": [[8.828, 2.595, 5.728], [7.877, 9.124, 9.689], [10.037, 0.87, 8.81], [6.446, 0.139, 7.34]], "Ti": [[5.579, 10.145, 1.747], [1.53, 5.597, 2.088]]}}, "structure_relaxed_by_dft": {"cubic_cell_side_angstrom": 10.664, "positions_angstrom": {"Al": [[8.532, 8.239, 5.443], [0.328, 10.425, 2.389], [0.191, 8.505, 10.664], [5.267, 2.189, 9.825]], "O": [[9.767, 9.272, 6.142], [8.785, 7.74, 3.795], [5.14, 0.083, 5.933], [9.717, 1.955, 7.37], [1.348, 9.594, 0.959], [8.359, 1.982, 3.993], [6.7, 1.161, 2.328], [8.543, 2.816, 1.476], [9.32, 0.314, 2.055], [0.858, 4.559, 0.691], [4.934, 1.296, 0.746], [2.461, 2.535, 4.84], [1.702, 8.611, 6.072], [10.589, 2.317, 9.921], [0.353, 8.986, 3.342], [6.579, 9.099, 8.384], [7.456, 1.424, 6.42], [4.34, 2.343, 3.102], [5.826, 5.771, 6.379], [4.315, 8.45, 5.288], [8.039, 4.25, 5.997], [3.854, 4.316, 7.433], [7.475, 5.26, 8.344], [1.037, 0.403, 5.509], [5.379, 1.057, 8.507], [3.414, 8.031, 7.847], [0.27, 6.253, 3.124], [2.392, 7.22, 1.681], [5.88, 9.613, 3.448], [1.186, 7.676, 9.502], [8.496, 7.313, 9.607], [3.867, 9.593, 1.892], [3.181, 6.305, 5.907], [1.654, 3.959, 8.885], [6.091, 3.678, 1.655], [7.003, 9.17, 5.727], [1.044, 1.193, 3.042], [9.888, 4.895, 9.331], [9.94, 7.769, 1.276], [6.771, 9.413, 0.553], [10.58, 2.722, 5.024], [8.163, 0.235, 8.704], [4.069, 3.415, 9.839], [6.906, 2.766, 10.044], [7.859, 5.122, 0.282], [2.634, 4.443, 2.954], [9.754, 9.748, 10.01], [0.629, 10.43, 7.918], [4.445, 4.239, 4.863], [3.484, 8.461, 10.35], [3.246, 5.952, 9.445], [8.284, 6.838, 6.419]], "Si": [[5.555, 9.447, 5.032], [7.395, 5.587, 6.754], [1.109, 1.699, 4.562], [0.603, 9.776, 6.355], [3.22, 4.408, 8.922], [8.37, 1.525, 2.452], [0.413, 3.934, 9.92], [3.43, 3.422, 3.926], [8.472, 5.658, 9.542], [2.779, 7.495, 9.242], [7.395, 3.624, 0.639], [10.12, 7.704, 2.906], [3.133, 7.888, 6.259], [2.767, 8.701, 1.119], [4.332, 5.179, 6.164], [5.453, 2.248, 1.988]], "Ta": [[8.814, 2.588, 5.728], [7.87, 9.107, 9.716], [10.037, 0.854, 8.801], [6.44, 0.146, 7.339]], "Ti": [[5.583, 10.143, 1.766], [1.546, 5.602, 2.066]]}}, "run_times": ["a learned potential's quench at 7 K/ps in LAMMPS, 4 melts to a run, 4 runs (398 to 403 atoms): 3,275 to 3,586 s each on 4 vCPUs (AMD EPYC).", "a learned potential's quench of 6 small cells in LAMMPS (81 atoms): 210 s on 4 vCPUs (AMD EPYC).", "r²SCAN relaxation, 6 runs (78 to 81 atoms): 35 to 76 s each on 16 vCPUs (Intel Xeon).", "r²SCAN single point, 6 runs (78 to 81 atoms): 9 to 23 s each on 16 vCPUs (Intel Xeon).", "HSE06 single point, 6 runs (78 to 81 atoms): 20 to 34 s each on 16 vCPUs (Intel Xeon)."]}